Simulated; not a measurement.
{"formula": "CsBaP3", "space_group": "C2/m", "property": "Bader charges", "method": {"name": "r²SCAN+rVV10, with Bader's analysis of the density", "program": "our DFT code", "known_error": "In our tests on over 100 crystals, our DFT code's and VASP's mean charges of an element differed by 0.01 e in the median, and by about 0.3 e at most, in perchlorates, where our DFT code's match a calculation with all the electrons."}, "notes": ["Sites are numbered by element in the order of the structure's list, and are given only where an element's atoms differ by 0.05 e or more.", "A Bader charge is not an oxidation state: in a salt it's usually smaller, and in an alloy it also counts how the atoms share the space.", "Our own script averages the atoms' charges, and gives any maximum of the density on a bond between two like atoms of a non-metal or metalloid to those atoms."], "caution": "The crystal's structure or ground state is in some doubt; see the notes after the results.", "structure": {"cell": {"a": 9.476, "b": 8.407, "c": 9.191, "beta": 119.94}, "sites": [["Cs", "4g", 0, 0.2399, 0], ["Ba", "4i", 0.275, 0, 0.4902], ["P", "4i", 0.1769, 0, 0.7701], ["P", "8j", 0.037, 0.218, 0.6366]], "relaxed_in": "r²SCAN+rVV10", "starting_structure": "a guess, made by putting other elements into another crystal's structure, and relaxing or resizing it with learned potentials"}, "values": {"mean_charges_e": {"Cs": 0.74, "Ba": 1.33, "P": -0.69}, "charges_of_unlike_sites_e": {"P1": -0.63, "P2": -0.72}, "mean_basin_volumes_Å3": {"Cs": 39.8, "Ba": 28.3, "P": 30.1}}, "ground_state": {"method": "r²SCAN+rVV10", "program": "our DFT code", "energy_above_hull_meV_per_atom": 33, "magnetic_order": "none"}, "notes_on_the_results": {"notes": ["The remaining notes are on the crystal's structure and ground state.", "At its size, the gap in r²SCAN+rVV10 is typically 20 to 40% too narrow, by our tests, and can be under half the real one."]}, "run_times": {"this_property": ["Our DFT code, r²SCAN+rVV10 single point with Bader charges (10 atoms, 128 k-points): 13 s on 16 vCPUs (Intel Xeon)."]}}